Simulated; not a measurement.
{"formula": "Rb2B4O5(OH)4·H2O", "space_group": "P-1", "property": "effective masses", "method": {"name": "r²SCAN without spin–orbit coupling or phonons, as the bare bands' conductivity masses, averaged over each edge's carriers at 300 K", "program": "The DFT code and BoltzTraP2 26.3.1", "known_error": "We have no test on bands as narrow as its holes', whose masses depend strongly on the functional, and whose real carriers often hop as small polarons, while in our tests the electrons' masses of 12 semiconductors were 8% off HSE06's."}, "notes": ["A carrier's mass is the harmonic mean over directions.", "The distance to the next band is the least at one k-point, among the states within 0.1 eV of the edge.", "A density-of-states mass gives the effective density of states at 300 K, and can lie under the conductivity mass where a band isn't parabolic.", "Coordinates of k are in the reciprocal axes of the conventional cell.", "The remaining notes are on the crystal's structure and ground state.", "The gap in r²SCAN is typically 20 to 30% too narrow, by our tests."], "values": {"electron_mass_mₑ": 0.59, "electron_masses_by_direction_mₑ": {"at 23° from b": 0.55, "at 12° from a": 0.59, "at 14° from the normal to the ab plane": 0.64}, "electron_density_of_states_mass_mₑ": 0.58, "effective_density_of_conduction_states_at_300_K_per_cm3": 1.1e+19, "conduction_bottom_at": "Γ", "distance_to_the_next_conduction_band_eV": 1.64, "hole_mass_mₑ": 31, "hole_masses_by_direction_mₑ": {"at 7° from [011]": 20, "at 9° from [11−1]": 38, "at 21° from [1−11]": 50}, "hole_density_of_states_mass_mₑ": 13, "effective_density_of_valence_states_at_300_K_per_cm3": 1.2e+21, "valence_top_at": "zone-boundary point k = (0.5, 0, 0)", "distance_to_the_next_valence_band_eV": 0.0}, "structure": {"cell": {"a": 7.247, "b": 8.027, "c": 9.154, "alpha": 68.27, "beta": 86.82, "gamma": 74.92}, "sites": [["Rb", "2i", 0.0923, 0.1168, 0.2087], ["Rb", "2i", 0.2027, 0.5889, 0.1954], ["H", "2i", 0.0969, 0.7488, 0.4952], ["H", "2i", 0.3506, 0.6562, 0.8231], ["H", "2i", 0.3697, 0.9235, 0.0568], ["H", "2i", 0.3664, 0.6386, 0.5217], ["H", "2i", 0.4525, 0.2118, 0.3653], ["H", "2i", 0.5031, 0.1015, 0.2489], ["B", "2i", 0.1596, 0.238, 0.5732], ["B", "2i", 0.2729, 0.1171, 0.8502], ["B", "2i", 0.3011, 0.4274, 0.8213], ["B", "2i", 0.4675, 0.2654, 0.6467], ["O", "2i", 0.0218, 0.2755, 0.4579], ["O", "2i", 0.127, 0.1502, 0.7271], ["O", "2i", 0.2223, 0.2835, 0.8979], ["O", "2i", 0.2649, 0.9511, 0.9817], ["O", "2i", 0.2666, 0.5736, 0.8731], ["O", "2i", 0.3224, 0.2925, 0.524], ["O", "2i", 0.3462, 0.746, 0.4221], ["O", "2i", 0.4138, 0.4313, 0.695], ["O", "2i", 0.4644, 0.1014, 0.7839], ["O", "2i", 0.4726, 0.2258, 0.2558]], "relaxed_in": "r²SCAN", "starting_structure": "a guess, made by putting other elements into another crystal's structure, and relaxing or resizing it with learned potentials"}, "ground_state": {"method": "r²SCAN", "program": "dft", "energy_above_hull_meV_per_atom": 0, "magnetic_order": "none"}, "run_times": {"this_property": ["r²SCAN single point with band energies, 5 runs (44 atoms, 24 k-points): from 40 s (bands at 61 k-points) to 57 s (bands at 320 k-points) on 16 vCPUs (Intel Xeon), summing to 4.0 min.", "BoltzTraP2, band interpolation and Boltzmann transport (44 atoms, 8 bands, 452 irreducible k-points): 5 s on 4 vCPUs (AMD EPYC).", "Together these used 64 vCPU-minutes."]}}